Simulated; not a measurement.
{"formula": "Ni5AlSe8", "space_group": "F-43m", "property": "band gap", "method": {"name": "HSE06, without phonons or spin–orbit coupling", "program": "dft", "known_error": "In our tests HSE06 and r²SCAN disagreed on which magnets are half-metals, as on Co₂MnSi and Co₂FeSi, and we have no test of one spin's gap against measurement."}, "notes": ["HSE06 exaggerates a metal's splitting of the spins, and can make a half-metal of one that really has no such gap, or no moments.", "The calculation keeps the crystal's symmetry, so it could miss a gap that needs orbitals or charges to order, or atoms to pair.", "The remaining notes are on the crystal's structure and ground state.", "Without a U, r²SCAN can turn an insulating sulfide or selenide with moments into a metal, as r²SCAN did GaV₄S₈ in our tests, though most such metals had no gap in HSE06 either.", "r²SCAN can give a metal moments that are too large, or that the real one lacks, and can choose the wrong order."], "values": {"band_gap_eV": 0.0, "gap_of_one_spin_eV": 1.61}, "structure": {"cell": {"a": 10.172}, "sites": [["Al", "4a", 0, 0, 0], ["Ni", "4c", 0.25, 0.25, 0.25], ["Ni", "16e", 0.6227, 0.6227, 0.6227], ["Se", "16e", 0.3833, 0.3833, 0.3833], ["Se", "16e", 0.8644, 0.8644, 0.8644]], "relaxed_in": "r²SCAN", "starting_structure": "a guess, made by putting other elements into a known structure and scaling its cell"}, "ground_state": {"method": "r²SCAN", "program": "dft", "energy_above_hull_meV_per_atom": 41, "band_gap_eV": 0.0, "magnetic_order": "ferrimagnetic"}, "notes_on_the_results": {"notes": ["It is a half-metal in HSE06: the minority spin has a gap of 1.61 eV, with the Fermi level about 0.3 eV above the gap's lower edge.", "In r²SCAN it is a half-metal too."]}, "run_times": {"this_property": ["HSE06 single point with band energies, 2 runs (14 atoms, 4×4×4 k-mesh, bands at 5 k-points, spin-polarised): 4.5 to 10 min each on 16 vCPUs (AMD EPYC).", "PBEsol+U single point, 7 runs (14 atoms, 2×2×2 k-mesh, spin-polarised): 7 to 16 s each on 4 vCPUs (AMD EPYC), summing to 74 s.", "PBEsol+U search for the lowest filling of the orbitals (14 atoms, 2×2×2 k-mesh, spin-polarised, light settings): 10 s on 4 vCPUs (AMD EPYC).", "Together these used 4.0 vCPU-hours."]}}